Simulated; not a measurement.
{"formula": "Zr6O", "space_group": "P-31c", "property": "orbital make-up of the electronic states", "method": {"name": "r²SCAN, with Löwdin's projections of the states", "program": "our DFT code", "known_error": "In our tests on 61 crystals, our DFT code and VASP agreed within 0.05 eV on a centre and 1 point on a share nine times in ten, but another choice of orbitals often changes a share by 10 to 60% of itself, and typically moves a centre by 0.1 eV, or by 0.3 for an early metal's d and 0.7 for a metal's p."}, "notes": ["Our DFT code projects the states on free atoms' orbitals, made orthogonal by Löwdin's method, and our own script averages over energy, so counts and shares are approximate.", "A shell's centre is the mean energy of the middle 80% of its filled states, over all its element's atoms, and its marks are the means around their 10% and 90% points. Its count includes its share of the bonds, so a formally empty shell has one too.", "What a shell has below the lowest energy that is counted, as in the 2s bands of N, O and F, is left out, so its count can be short.", "Energies are from the Fermi level, and states are counted down to −12 eV. A shell may have gaps between its marks, so its centre is a mean and needn't be a level. Weight in a distant band can pull a mark far out, and the centre too.", "Densities of states are of both spins, and are converged to about 5%, except beside narrow peaks and in dips. Those at the Fermi level are averaged over about 0.1 eV, so beside a steep edge they take in its tail.", "The rest of the states lies in shells that aren't named, such as most elements' outer s, or in no orbital, as between the atoms. Most metals' empty p shells aren't projected on, so their neighbours' counts and shares take in part of that weight."], "structure": {"cell": {"a": 5.648, "c": 10.356}, "sites": [["Zr", "12i", 0.005, 0.3372, 0.1222], ["O", "2c", "1/3", "2/3", 0.25]], "relaxed_in": "r²SCAN", "starting_structure": "a guess, made by putting other elements into another crystal's structure, and relaxing or resizing it with learned potentials"}, "values": {"filled_shells": {"Zr 4d": {"electrons_per_atom": 3.0, "centre_eV": -1.52, "lower_mark_eV": -3.7, "upper_mark_eV": -0.5}, "O 2p": {"electrons_per_atom": 4.8, "centre_eV": -7.03, "lower_mark_eV": -7.1, "upper_mark_eV": -5.6}}, "states_at_the_fermi_level_per_eV_per_atom": 0.43, "mean_states_per_eV_per_atom_in_ranges_from_the_fermi_level": {"−1.5 to 0 eV": 0.97, "−0.3 to 0 eV": 0.5, "0 to 0.3 eV": 0.71, "0 to 1.5 eV": 1.1}, "shares_at_the_fermi_level_percent": {"Zr 4d": 91, "the rest": 9}, "states_at_the_fermi_level_per_eV_per_atom_of_its_element": {"Zr 4d": 0.46, "O 2p": 0.008}}, "ground_state": {"method": "r²SCAN", "program": "our DFT code", "energy_above_hull_meV_per_atom": 0, "magnetic_order": "none"}, "notes_on_the_results": {"notes": ["Within 1.5 eV of the Fermi level the density of states, per eV and atom and averaged over about 0.1 eV, is highest (1.57) at +1.15 eV. Within 1.5 eV of the Fermi level it is lowest (0.43) at the Fermi level.", "The remaining notes are on the crystal's structure and ground state.", "An estimate puts this formula's other structure higher. It rests on a stored DFT result in VASP's r²SCAN, shifted by a fit to the scale of our DFT code's r²SCAN. Only the shift depends on a structure that a learned potential relaxed."]}, "run_times": {"this_property": ["Our DFT code, r²SCAN single point with density of states (14 atoms, 196 k-points, 1,372-point k-mesh for the density of states): 25 s on 16 vCPUs (AMD EPYC)."]}}